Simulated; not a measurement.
{"formula": "Mn4Rh8Ga3Ge", "space_group": "R-3m", "property": "plasma frequency and Fermi velocity", "method": {"name": "r²SCAN", "program": "The DFT code and BoltzTraP2 26.3.1", "known_error": "In our tests on 28 metals, its plasma frequencies missed the measured ones by 13% in the median and were mostly too high, most of all in the magnets Fe and FeSn, at 1.7 and 2.6 times the measured."}, "notes": ["BoltzTraP2 interpolated the bands from 5753 irreducible k-points. The sums over the Fermi surface are at 300 K, without spin–orbit coupling. The plasma frequency is Drude's, unscreened. All electrons are taken to have one mean free path λ, which isn't calculated. Correlations that make electrons heavier are left out.", "These are the figures of the magnetic order that is given, and can change much with that order.", "The remaining notes are on the crystal's structure and ground state.", "r²SCAN can give a metal moments that are too large, or that the real one lacks, and can choose the wrong order."], "caution": "The crystal's structure or ground state is in some doubt; see the notes after the results.", "structure": {"cell": {"a": 4.258, "c": 41.723}, "sites": [["Mn", "6c", 0, 0, 0.1243], ["Mn", "6c", 0, 0, 0.375], ["Rh", "6c", 0, 0, 0.0627], ["Rh", "6c", 0, 0, 0.1868], ["Rh", "6c", 0, 0, 0.3125], ["Rh", "6c", 0, 0, 0.4383], ["Ga", "3a", 0, 0, 0], ["Ga", "6c", 0, 0, 0.2502], ["Ge", "3b", 0, 0, 0.5]], "relaxed_in": "r²SCAN", "starting_structure": "a guess, made by putting other elements into another crystal's structure, and relaxing or resizing it with learned potentials"}, "values": {"plasma_frequency_eV": 3.86, "rms_fermi_velocity_1e5_m_per_s": 5.82, "resistivity_times_mean_free_path_1e-16_ohm_m2": 20.5, "lowest_plasma_frequency_eV": 3.86, "highest_plasma_frequency_eV": 3.88, "resistivity_times_mean_free_path_along_best_axis_1e-16_ohm_m2": 20.1, "resistivity_times_mean_free_path_along_worst_axis_1e-16_ohm_m2": 21.3, "spin_polarisation_of_current_percent": 32}, "ground_state": {"method": "r²SCAN", "program": "dft", "energy_above_hull_meV_per_atom": 0, "magnetic_order": "ferromagnetic", "kind_of_order_is_decided_in_this_method": false}, "notes_on_the_results": {"notes": ["The plasma frequency is 3.86 eV in the ab plane and 3.88 along c, with a root mean square of 3.86.", "The resistivity times λ is 20.1 × 10⁻¹⁶ Ω m² in the ab plane and 21.3 along c, with a harmonic mean of 20.5.", "The mean plasma frequency is 3.15 eV for the majority spin and 2.25 eV for the minority spin, which add in squares. In these sums the two spins have 0.16 and 0.07 states per eV and atom, with root-mean-square velocities of 5.74 and 5.99 × 10⁵ m/s. With one relaxation time, the current's spin polarisation is 32%, in favour of the majority spin.", "The remaining notes are on the crystal's structure and ground state.", "The magnetic order is undecided, since the lowest states are too close to rank with confidence."]}, "run_times": {"this_property": ["r²SCAN single point with band energies, 35 runs (16 atoms, 1,024 k-points, spin-polarised): from 42 s (bands at 49 k-points) to 3.0 min (bands at 319 k-points) on 16 vCPUs, summing to 38 min.", "BoltzTraP2, band interpolation and Boltzmann transport, 5 runs (16 atoms, 17 bands): from 9 s (49 irreducible k-points) to 30 s (1,909 irreducible k-points) on 4 vCPUs (AMD EPYC), summing to 78 s.", "BoltzTraP2, band interpolation and Boltzmann transport (16 atoms, 17 bands, 5,753 irreducible k-points): 2.0 min on 32 vCPUs (AMD EPYC).", "Together these used 11 vCPU-hours."]}}